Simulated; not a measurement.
{"series": "The 180° wall on (21-30), an IDB* with a kink every 2½ cells, whose step moves those kinks, in AlN with about 8% of its Al replaced, in arrangement 3", "what_changes": "the guests", "about": "These values are gathered from the members' own records, and the series may have further members that aren't given here. A pair of members is compared in the methods that have both. The methods disagree on it if two put it in opposite orders, each by more than any stated margin, and it's otherwise too close to tell if one is within that margin. Signs are counted likewise. A percentage is null where the mean size is within the margin. Agreement between methods doesn't show that they're right.", "quantities": [{"quantity": "the wall's energy, in mJ/m²", "methods_and_checks": ["Plane-wave PAW DFT at 0 K in the DFT code. The structures are r²SCAN+rVV10's, and the other methods are single points on those, scaled to their own lattices. No directly measured wall energy was found to check these against."], "members": [{"member": "B", "r²SCAN+rVV10": 283.0, "r²SCAN": 267.0, "PBEsol": 282.0, "LDA": 299.0, "HSE06": 272.0}, {"member": "Ga", "r²SCAN+rVV10": 302.0, "r²SCAN": 287.0, "PBEsol": 296.0, "LDA": 313.0, "HSE06": 291.0}, {"member": "Sc", "r²SCAN+rVV10": 242.0, "r²SCAN": 231.0, "PBEsol": 236.0, "LDA": 248.0, "HSE06": 232.0}, {"member": "Y", "r²SCAN+rVV10": 220.0, "r²SCAN": 209.0, "PBEsol": 215.0, "LDA": 226.0, "HSE06": 209.0}], "agreement": {"margin": 10.0, "all methods": {"on_each_member's_sign": {"agree": 4, "disagree": 0}, "on_each_pair's_order": {"agree": 6, "disagree": 0}}, "r²SCAN against r²SCAN+rVV10": {"on_each_member's_sign": {"agree": 4, "disagree": 0}, "on_each_pair's_order": {"agree": 6, "disagree": 0}, "mean_difference": -13.2, "mean_absolute_difference_as_percent_of_the_mean_size": 5.1, "mean_absolute_difference_in_changes_between_members_as_percent_of_their_mean_size": 6.6}, "PBEsol against r²SCAN+rVV10": {"on_each_member's_sign": {"agree": 4, "disagree": 0}, "on_each_pair's_order": {"agree": 6, "disagree": 0}, "mean_difference": -4.5, "mean_absolute_difference_as_percent_of_the_mean_size": 1.7, "mean_absolute_difference_in_changes_between_members_as_percent_of_their_mean_size": 5.6}, "LDA against r²SCAN+rVV10": {"on_each_member's_sign": {"agree": 4, "disagree": 0}, "on_each_pair's_order": {"agree": 6, "disagree": 0}, "mean_difference": 9.75, "mean_absolute_difference_as_percent_of_the_mean_size": 3.7, "mean_absolute_difference_in_changes_between_members_as_percent_of_their_mean_size": 12.2}, "HSE06 against r²SCAN+rVV10": {"on_each_member's_sign": {"agree": 4, "disagree": 0}, "on_each_pair's_order": {"agree": 6, "disagree": 0}, "mean_difference": -10.8, "mean_absolute_difference_as_percent_of_the_mean_size": 4.1, "mean_absolute_difference_in_changes_between_members_as_percent_of_their_mean_size": 1.0}}}]}